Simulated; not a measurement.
{"formula": "K3LaSi2O7", "space_group": "P6_3/mmc", "property": "Bader charges", "method": {"name": "r²SCAN, with Bader's analysis of the density", "program": "our DFT code", "known_error": "In our tests on over 100 crystals, our DFT code's and VASP's mean charges of an element differed by 0.01 e in the median, and by about 0.3 e at most, in perchlorates, where our DFT code's match a calculation with all the electrons."}, "notes": ["Sites are numbered by element in the order of the structure's list, and are given only where an element's atoms differ by 0.05 e or more.", "A Bader charge is not an oxidation state: in a salt it's usually smaller, and in an alloy it also counts how the atoms share the space.", "Our own script averages the atoms' charges, and gives any maximum of the density on a bond between two like atoms of a non-metal or metalloid to those atoms.", "The remaining notes are on the crystal's structure and ground state.", "The gap in r²SCAN is typically 20 to 30% too narrow, by our tests."], "values": {"mean_charges_e": {"K": 0.86, "La": 2.21, "Si": 3.31, "O": -1.63}, "charges_of_unlike_sites_e": {"O1": -1.73, "O2": -1.61}, "mean_basin_volumes_Å3": {"K": 20.2, "La": 18.2, "Si": 2.8, "O": 18.0}}, "structure": {"cell": {"a": 5.937, "c": 14.522}, "sites": [["K", "2b", 0, 0, 0.25], ["K", "4f", "1/3", "2/3", 0.5854], ["La", "2a", 0, 0, 0], ["Si", "4f", "1/3", "2/3", 0.1368], ["O", "2c", "1/3", "2/3", 0.25], ["O", "12k", 0.1837, 0.3674, 0.1009]], "relaxed_in": "r²SCAN", "starting_structure": "a guess, made by putting other elements into another crystal's structure, and relaxing or resizing it with learned potentials"}, "ground_state": {"method": "r²SCAN", "program": "our DFT code", "energy_above_hull_meV_per_atom": 4, "magnetic_order": "none"}, "notes_on_the_results": {"notes": ["The basins leave out 5% of the cell, where the density is under 0.001 electrons per bohr³."]}, "run_times": {"this_property": ["Our DFT code, r²SCAN single point with Bader charges (26 atoms, 147 k-points): 45 s on 4 vCPUs (Intel Xeon)."]}}